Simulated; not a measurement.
{"material": "P3₁21 GeO₂(10-11) on I4₁/a ZrGeO₄(001)", "family": "junctions of semiconductors and insulators", "design": {"substrate": "ZrGeO4", "film": "GeO2 P3_121", "fit": 1}, "method": "One abrupt interface between two stoichiometric slabs in vacuum, at 0 K, with the film strained to the substrate. Indices are on the axes of each space group's standard setting. Each crystal was relaxed beforehand in r²SCAN+rVV10 in VASP. The learned potential PET-MAD ranked its faces and endings, and with D3 chose the arrangement, and but for magnetic metals and some other magnets set the film's thinning and inner displacements and each slab's far face, which DFT holds as they are. r²SCAN+rVV10 in our DFT code (PAW, 480 eV, dipole correction) relaxed up to 6 Å on each side of the interface, and the same atoms of each slab alone, for up to three pairs of endings. The values are those of the pair with the highest work of separation less the cost of its two cuts, which is the potential's less what the bare slabs gain in DFT. That pair's bare film is then compared, by its shape, with a table, made once beforehand, of the substrates that this library's calculations relaxed for the same cut of its face. Here the most like of them lies clearly above the lowest in a cell that tiles this one, of those with no more paired anions. So the film is also started from that lowest slab, strained to fit, and relaxed and run in the same way as the search's. It ends 0.26 J/m² lower, so the work of separation, the film's bare levels and the dipole are that film's. The field that carries the film's band edges to the interface in the joined cell is still fitted with the search's own film. Band edges are those of the unstrained bulk crystals in HSE06, plus any spin–orbit shift, lined up by the atoms' potentials in each slab's middle, and followed to the interface along any field there. The spin–orbit shifts of ZrGeO₄ and GeO₂ are from r²SCAN in VASP.", "check_against_measurements": {"summary": "The valence offsets were compared with published measurements on 103 pairs, whatever face was measured, and the conduction offsets on 40, many of them derived from measured gaps. They were 0.91 and 0.93 eV off (root mean square). Half of the valence offsets were within 0.38 eV, but 19 missed by over 1 eV, and the worst by 3.9 eV. Sorted afterwards, those with a face that is said to be made neutral by a partly filled plane, or with a warning of a field, did no better than predicting no change, and those with a gap of over 6 eV were about 1.2 eV off. The work and the dipole are unchecked. About a fifth of the library was added after this comparison: most of its magnets, ordered alloys and semimetals, every crystal of over 24 atoms, and those with Pr, Nd or a noble gas.", "properties": {"valence offset": {"bar": "missed, with a mean error in a change of 0.92 eV, against a bar of 0.35 and 1.76 for predicting no change", "least_change_taken_as_resolved": "0.95 eV"}, "conduction offset": {"bar": "missed, with a mean error in a change of 0.70 eV, against a bar of 0.35 and 1.42 for predicting no change", "least_change_taken_as_resolved": "0.95 eV"}}}, "known_limit": "Our DFT code often warns that a k-mesh, which is shifted off Γ, lacks the crystal's symmetry. For 107 bulk crystals with that warning, the HSE06 gaps were within 0.1 eV of VASP's. Its effect on the slabs is untested.", "warnings": ["Nothing tests how far the two crystals would react in time, or whether this interface could be grown. Other faces, endings or oxygen contents can give very different values."], "caution": "Some of these results are doubtful; see the notes after them.", "substrate": {"formula": "ZrGeO4", "space_group": "I4_1/a", "lattice_lengths_A": [4.869, 4.869, 10.553], "face": "(001)", "cells_in_the_ending": 1, "outer_planes_before_relaxing": "O₂, ZrGe at 0.9 Å, O₂ at 1.7 Å, O₂ at 2.6 Å", "on_the_relaxed_bare_face": "each element's outermost atom lies at a depth of 0.0 Å for O, 0.7 Å for Ge and 1.0 Å for Zr", "hse06_gap_eV": 5.78, "r2scan_rvv10_gap_without_spin_orbit_coupling_eV": 4.63, "spin_orbit_coupling_included": true, "bare_ionisation_energy_eV": 8.81, "bare_electron_affinity_eV": 3.03}, "film": {"formula": "GeO2", "space_group": "P3_121", "lattice_lengths_A": [4.927, 4.927, 5.651], "face": "(10-11)", "cells_in_the_ending": 1, "outer_planes_before_relaxing": "O, GeO at 0.9 Å, GeO₂ at 1.3 Å, GeO at 1.8 Å", "on_the_relaxed_bare_face": "each element's outermost atom lies at a depth of 0.0 Å for O and 1.1 Å for Ge", "note": "The lattice lengths are the unstrained crystal's, and the bare levels the strained film's.", "hse06_gap_eV": 5.43, "r2scan_rvv10_gap_without_spin_orbit_coupling_eV": 4.14, "spin_orbit_coupling_included": true, "bare_ionisation_energy_eV": 9.43, "bare_electron_affinity_eV": 4.0}, "fit": "2 cells of GeO₂(10-11) on 3 of ZrGeO₄(001), with [1-210] along [100], in 71.1 Å² and 234 atoms; the film is strained by +3.1% and −1.2% in the plane and −0.2% along its normal", "values": {"valence_offset_eV": 0.16, "conduction_offset_eV": -0.18, "work_of_separation_J_per_m2": 1.31, "shortest_distance_across_A": 1.83, "interface_dipole_eV": 0.78, "alignment": "straddling (type I), with the lower conduction edge in GeO₂ and the higher valence edge in GeO₂"}, "standard_errors": {}, "definitions": {"valence_offset_eV": "The film's valence edge less the substrate's.", "conduction_offset_eV": "The film's conduction edge less the substrate's.", "work_of_separation_J_per_m2": "The energy to part the interface into two relaxed slabs, with the film still strained.", "shortest_distance_across_A": "The shortest distance between an atom of the substrate and one of the film.", "interface_dipole_eV": "How far joining raises the film's levels against the substrate's, from where a common vacuum level puts them."}, "search": ["the learned potential PET-MAD, with D3's dispersion, relaxed 32 placings, and has a work of separation of 1.50 J/m² for this one, against its own bare slabs", "ZrGeO₄ ends, before relaxing and in one cell of its face, in O₂, ZrGe at 0.9 Å, O₂ at 1.7 Å, O₂ at 2.6 Å", "GeO₂ ends, before relaxing and in one cell of its face, in O, GeO at 0.9 Å, GeO₂ at 1.3 Å, GeO at 1.8 Å", "GeO₂ is chiral, and the search may have laid it in either hand"], "other_endings": [], "bonding": "shortest distance across 1.83 Å (Ge–O, the film's atom first); contacts within 1.17 times their covalent radii and 0.7 Å of both atoms' shortest: Ge–O 5.6 per nm² at 1.83–1.97 Å, O–Ge 2.8 per nm² at 1.93–2.16 Å, O–Zr 4.2 per nm² at 2.03–2.25 Å", "structure": {"cell_A": [[4.869, 0.0, 0.0], [0.0, 14.606, 0.0], [0.0, 0.0, 51.2]], "symbols": "O O Zr Ge O O O O Zr Ge O O O O Zr Ge O O O O Zr Ge O O O O Zr Ge O O O O Zr Ge O O O O Zr Ge O O O O Zr Ge O O O O Zr Ge O O O O Zr Ge O O O O Zr Ge O O O O Zr Ge O O O O Zr Ge O O O O Zr Ge O O O O Zr Ge O O O O Zr Ge O O O O Zr Ge O O O O Zr Ge O O O O Zr Ge O O O O Zr Ge O O O O Zr Ge O O O O Ge O Ge O Ge O O O O Ge O Ge O Ge O O O O Ge O Ge O Ge O O O O Ge O Ge O Ge O O O O Ge O Ge O Ge O O O O Ge O Ge O Ge O O O O Ge O Ge O Ge O O O O Ge O Ge O Ge O O O O Ge O Ge O Ge O O O O Ge O Ge O Ge O O O O Ge O Ge O Ge O O O O Ge O Ge O Ge O O", "substrate_atoms": 126, "positions_from_the_learned_potential_A": [[3.82, 3.63, 6.82], [1.04, 1.23, 6.82], [2.43, 2.43, 7.78], [4.87, 14.6, 7.56], [3.62, 0.88, 8.5], [1.25, 3.98, 8.5], [1.32, 1.59, 9.53], [3.55, 3.28, 9.53], [2.43, 4.87, 10.34], [4.87, 2.43, 10.35], [0.84, 3.74, 11.2], [4.03, 1.13, 11.2], [1.59, 1.14, 12.12], [3.27, 3.73, 12.12], [0.0, 0.0, 12.99], [2.43, 2.43, 12.99], [1.14, 3.27, 13.86], [3.73, 1.59, 13.86], [3.73, 4.03, 14.76], [1.14, 0.84, 14.76], [0.0, 2.43, 15.63], [2.43, 0.0, 15.63], [3.27, 1.3, 16.5], [1.59, 3.57, 16.5], [4.03, 3.57, 17.4], [0.84, 1.3, 17.4], [2.43, 2.43, 18.27], [0.0, 0.0, 18.27], [3.57, 0.84, 19.14], [1.3, 4.03, 19.14], [1.33, 1.6, 20.06], [3.59, 3.28, 20.0], [2.47, 4.88, 20.9], [0.01, 2.45, 20.86], [0.9, 3.68, 21.77], [4.1, 1.09, 21.69], [1.74, 1.14, 22.86], [3.32, 3.73, 22.57], [4.82, 0.13, 23.5], [2.61, 2.45, 23.69], [1.72, 3.8, 24.46], [4.23, 1.99, 24.16], [3.82, 8.5, 6.82], [1.04, 6.1, 6.82], [2.43, 7.3, 7.78], [4.87, 4.87, 7.56], [3.62, 5.75, 8.5], [1.25, 8.85, 8.5], [1.32, 6.46, 9.53], [3.55, 8.14, 9.53], [2.43, 9.74, 10.34], [4.87, 7.3, 10.35], [0.84, 8.61, 11.2], [4.03, 6.0, 11.2], [1.59, 6.01, 12.12], [3.27, 8.6, 12.12], [0.0, 4.87, 12.99], [2.43, 7.3, 12.99], [1.14, 8.14, 13.86], [3.73, 6.46, 13.86], [3.73, 8.9, 14.76], [1.14, 5.71, 14.76], [0.0, 7.3, 15.63], [2.43, 4.87, 15.63], [3.27, 6.17, 16.5], [1.59, 8.44, 16.5], [4.03, 8.44, 17.4], [0.84, 6.17, 17.4], [2.43, 7.3, 18.27], [0.0, 4.87, 18.27], [3.57, 5.71, 19.14], [1.3, 8.9, 19.14], [1.31, 6.48, 20.06], [3.55, 8.14, 20.08], [2.39, 9.71, 20.91], [0.0, 7.29, 20.92], [0.79, 8.63, 21.77], [4.06, 5.97, 21.75], [1.56, 6.05, 22.74], [3.24, 8.5, 22.84], [0.07, 4.71, 23.45], [2.37, 7.22, 23.79], [1.19, 8.47, 24.45], [3.86, 6.28, 24.37], [3.82, 13.37, 6.82], [1.04, 10.97, 6.82], [2.43, 12.17, 7.78], [4.87, 9.74, 7.56], [3.62, 10.62, 8.5], [1.25, 13.72, 8.5], [1.32, 11.33, 9.53], [3.55, 13.01, 9.53], [2.43, 14.6, 10.34], [4.87, 12.17, 10.35], [0.84, 13.48, 11.2], [4.03, 10.86, 11.2], [1.59, 10.87, 12.12], [3.27, 13.47, 12.12], [0.0, 9.74, 12.99], [2.43, 12.17, 12.99], [1.14, 13.01, 13.86], [3.73, 11.33, 13.86], [3.73, 13.77, 14.76], [1.14, 10.58, 14.76], [0.0, 12.17, 15.63], [2.43, 9.74, 15.63], [3.27, 11.03, 16.5], [1.59, 13.31, 16.5], [4.03, 13.31, 17.4], [0.84, 11.03, 17.4], [2.43, 12.17, 18.27], [0.0, 9.74, 18.27], [3.57, 10.58, 19.14], [1.3, 13.77, 19.14], [1.29, 11.33, 20.07], [3.58, 13.02, 20.03], [2.45, 0.0, 20.89], [4.87, 12.19, 20.91], [0.88, 13.45, 21.8], [3.97, 10.89, 21.74], [1.54, 10.89, 22.75], [3.32, 13.46, 22.62], [4.73, 9.76, 23.47], [2.47, 12.2, 23.49], [1.23, 13.09, 24.47], [3.75, 11.35, 24.35], [1.48, 0.26, 44.38], [4.48, 12.68, 43.62], [4.0, 2.23, 42.27], [2.36, 10.85, 43.04], [0.62, 14.09, 43.2], [4.77, 9.84, 42.53], [3.97, 11.4, 42.62], [4.37, 0.57, 42.2], [1.47, 13.41, 41.75], [3.94, 11.85, 40.9], [1.88, 9.87, 40.3], [1.27, 13.96, 40.13], [2.09, 0.9, 39.83], [2.85, 11.35, 39.68], [4.56, 14.28, 39.46], [3.7, 1.16, 39.26], [1.79, 12.61, 39.13], [3.82, 10.85, 38.34], [3.82, 1.67, 37.61], [1.78, 14.53, 36.81], [3.64, 11.32, 36.66], [4.42, 12.86, 36.35], [2.76, 1.29, 36.27], [1.99, 11.63, 36.2], [1.21, 13.16, 35.89], [4.23, 9.95, 35.74], [3.82, 0.9, 34.94], [1.38, 13.62, 34.21], [4.22, 11.88, 33.41], [3.64, 1.36, 33.26], [1.99, 10.2, 32.96], [0.33, 13.24, 32.88], [1.99, 1.67, 32.8], [3.64, 10.51, 32.49], [4.23, 14.61, 32.34], [1.38, 12.85, 31.54], [3.82, 10.97, 30.81], [4.19, 2.02, 30.15], [1.23, 13.36, 29.88], [2.0, 0.31, 29.75], [2.73, 10.58, 29.51], [4.44, 13.68, 29.47], [3.65, 0.63, 29.27], [1.81, 11.98, 28.97], [3.62, 9.99, 28.14], [3.69, 1.1, 27.59], [1.61, 13.91, 27.05], [3.49, 10.62, 26.51], [4.31, 12.15, 26.82], [2.77, 0.42, 26.32], [1.81, 10.99, 26.12], [0.99, 12.54, 26.19], [1.83, 1.73, 25.58], [3.77, 14.23, 25.16], [3.91, 7.56, 44.38], [2.04, 5.37, 43.62], [1.56, 9.53, 42.27], [4.8, 3.54, 43.04], [3.05, 6.79, 43.2], [2.33, 2.53, 42.53], [1.53, 4.1, 42.62], [1.94, 7.87, 42.2], [3.91, 6.11, 41.75], [1.5, 4.55, 40.9], [4.32, 2.56, 40.3], [3.71, 6.66, 40.13], [4.52, 8.21, 39.83], [0.41, 4.04, 39.68], [2.12, 6.97, 39.46], [1.27, 8.46, 39.26], [4.23, 5.3, 39.13], [1.38, 3.55, 38.34], [1.38, 8.97, 37.61], [4.22, 7.23, 36.81], [1.21, 4.02, 36.66], [1.99, 5.55, 36.35], [0.33, 8.59, 36.27], [4.42, 4.32, 36.2], [3.64, 5.86, 35.89], [1.79, 2.65, 35.74], [1.38, 8.2, 34.94], [3.82, 6.32, 34.21], [1.78, 4.58, 33.41], [1.21, 8.67, 33.26], [4.42, 2.9, 32.96], [2.76, 5.94, 32.88], [4.42, 8.97, 32.8], [1.21, 3.21, 32.49], [1.79, 7.3, 32.34], [3.82, 5.55, 31.54], [1.38, 3.67, 30.81], [1.73, 9.28, 30.11], [3.69, 6.09, 29.88], [4.49, 7.63, 29.71], [0.32, 3.31, 29.45], [2.06, 6.42, 29.35], [1.23, 7.94, 29.13], [4.35, 4.77, 28.97], [0.88, 2.66, 27.93], [1.38, 8.51, 27.47], [4.24, 6.8, 26.95], [1.19, 3.39, 26.31], [2.35, 4.49, 27.03], [0.54, 7.84, 26.1], [4.58, 4.28, 25.62], [3.33, 5.59, 26.09], [4.15, 9.23, 25.59], [1.76, 6.5, 25.48]], "relaxed_positions_A": [[3.82, 3.63, 6.82], [1.04, 1.23, 6.82], [2.43, 2.43, 7.78], [4.87, 14.6, 7.56], [3.62, 0.88, 8.5], [1.25, 3.98, 8.5], [1.32, 1.59, 9.53], [3.55, 3.28, 9.53], [2.43, 4.87, 10.34], [4.87, 2.43, 10.35], [0.84, 3.74, 11.2], [4.03, 1.13, 11.2], [1.59, 1.14, 12.12], [3.27, 3.73, 12.12], [0.0, 0.0, 12.99], [2.43, 2.43, 12.99], [1.14, 3.27, 13.86], [3.73, 1.59, 13.86], [3.73, 4.03, 14.76], [1.14, 0.84, 14.76], [0.0, 2.43, 15.63], [2.43, 0.0, 15.63], [3.27, 1.3, 16.5], [1.59, 3.57, 16.5], [4.03, 3.57, 17.4], [0.84, 1.3, 17.4], [2.43, 2.43, 18.27], [0.0, 0.0, 18.27], [3.57, 0.84, 19.14], [1.3, 4.03, 19.14], [1.33, 1.6, 20.06], [3.6, 3.28, 20.0], [2.47, 4.88, 20.91], [0.01, 2.45, 20.87], [0.91, 3.68, 21.77], [4.1, 1.09, 21.69], [1.73, 1.15, 22.87], [3.33, 3.73, 22.57], [4.82, 0.13, 23.51], [2.61, 2.46, 23.7], [1.72, 3.8, 24.47], [4.23, 1.98, 24.18], [3.82, 8.5, 6.82], [1.04, 6.1, 6.82], [2.43, 7.3, 7.78], [4.87, 4.87, 7.56], [3.62, 5.75, 8.5], [1.25, 8.85, 8.5], [1.32, 6.46, 9.53], [3.55, 8.14, 9.53], [2.43, 9.74, 10.34], [4.87, 7.3, 10.35], [0.84, 8.61, 11.2], [4.03, 6.0, 11.2], [1.59, 6.01, 12.12], [3.27, 8.6, 12.12], [0.0, 4.87, 12.99], [2.43, 7.3, 12.99], [1.14, 8.14, 13.86], [3.73, 6.46, 13.86], [3.73, 8.9, 14.76], [1.14, 5.71, 14.76], [0.0, 7.3, 15.63], [2.43, 4.87, 15.63], [3.27, 6.17, 16.5], [1.59, 8.44, 16.5], [4.03, 8.44, 17.4], [0.84, 6.17, 17.4], [2.43, 7.3, 18.27], [0.0, 4.87, 18.27], [3.57, 5.71, 19.14], [1.3, 8.9, 19.14], [1.31, 6.47, 20.05], [3.56, 8.14, 20.08], [2.39, 9.71, 20.92], [0.0, 7.29, 20.92], [0.79, 8.63, 21.77], [4.06, 5.97, 21.75], [1.56, 6.05, 22.74], [3.24, 8.5, 22.84], [0.08, 4.72, 23.47], [2.37, 7.22, 23.8], [1.18, 8.47, 24.45], [3.85, 6.28, 24.37], [3.82, 13.37, 6.82], [1.04, 10.97, 6.82], [2.43, 12.17, 7.78], [4.87, 9.74, 7.56], [3.62, 10.62, 8.5], [1.25, 13.72, 8.5], [1.32, 11.33, 9.53], [3.55, 13.01, 9.53], [2.43, 14.6, 10.34], [4.87, 12.17, 10.35], [0.84, 13.48, 11.2], [4.03, 10.86, 11.2], [1.59, 10.87, 12.12], [3.27, 13.47, 12.12], [0.0, 9.74, 12.99], [2.43, 12.17, 12.99], [1.14, 13.01, 13.86], [3.73, 11.33, 13.86], [3.73, 13.77, 14.76], [1.14, 10.58, 14.76], [0.0, 12.17, 15.63], [2.43, 9.74, 15.63], [3.27, 11.03, 16.5], [1.59, 13.31, 16.5], [4.03, 13.31, 17.4], [0.84, 11.03, 17.4], [2.43, 12.17, 18.27], [0.0, 9.74, 18.27], [3.57, 10.58, 19.14], [1.3, 13.77, 19.14], [1.29, 11.33, 20.07], [3.59, 13.02, 20.03], [2.45, 0.0, 20.9], [4.87, 12.19, 20.92], [0.88, 13.45, 21.8], [3.97, 10.89, 21.74], [1.54, 10.89, 22.75], [3.32, 13.47, 22.62], [4.74, 9.76, 23.49], [2.47, 12.2, 23.5], [1.23, 13.08, 24.48], [3.74, 11.34, 24.35], [1.5, 0.26, 44.37], [4.49, 12.68, 43.61], [4.01, 2.23, 42.26], [2.38, 10.85, 43.04], [0.64, 14.09, 43.19], [4.78, 9.84, 42.53], [3.98, 11.4, 42.61], [4.39, 0.57, 42.19], [1.49, 13.41, 41.74], [3.96, 11.85, 40.9], [1.9, 9.87, 40.3], [1.29, 13.96, 40.13], [2.11, 0.9, 39.82], [2.87, 11.35, 39.67], [4.58, 14.28, 39.45], [3.72, 1.16, 39.25], [1.81, 12.61, 39.13], [3.83, 10.85, 38.33], [3.84, 1.67, 37.6], [1.8, 14.53, 36.8], [3.66, 11.32, 36.65], [4.44, 12.86, 36.35], [2.78, 1.29, 36.27], [2.0, 11.63, 36.19], [1.22, 13.16, 35.88], [4.25, 9.95, 35.73], [3.83, 0.9, 34.93], [1.4, 13.62, 34.2], [4.24, 11.88, 33.4], [3.66, 1.36, 33.25], [2.01, 10.2, 32.95], [0.35, 13.24, 32.87], [2.0, 1.67, 32.79], [3.66, 10.51, 32.48], [4.25, 14.61, 32.33], [1.4, 12.85, 31.53], [3.84, 10.97, 30.81], [4.19, 2.03, 30.15], [1.23, 13.36, 29.88], [2.0, 0.32, 29.74], [2.73, 10.59, 29.52], [4.44, 13.68, 29.46], [3.65, 0.63, 29.28], [1.81, 11.98, 28.96], [3.62, 9.98, 28.16], [3.7, 1.1, 27.59], [1.6, 13.91, 27.06], [3.48, 10.6, 26.53], [4.29, 12.15, 26.81], [2.76, 0.41, 26.33], [1.8, 10.98, 26.12], [0.98, 12.53, 26.21], [1.82, 1.72, 25.58], [3.76, 14.22, 25.16], [3.93, 7.56, 44.37], [2.06, 5.37, 43.61], [1.58, 9.53, 42.26], [4.81, 3.54, 43.04], [3.07, 6.79, 43.19], [2.35, 2.53, 42.53], [1.55, 4.1, 42.61], [1.95, 7.87, 42.19], [3.92, 6.11, 41.74], [1.52, 4.55, 40.9], [4.33, 2.56, 40.3], [3.72, 6.66, 40.13], [4.54, 8.21, 39.82], [0.43, 4.04, 39.67], [2.14, 6.97, 39.45], [1.29, 8.46, 39.25], [4.25, 5.3, 39.13], [1.4, 3.55, 38.33], [1.4, 8.97, 37.6], [4.24, 7.23, 36.8], [1.22, 4.02, 36.65], [2.01, 5.55, 36.35], [0.35, 8.59, 36.27], [4.44, 4.32, 36.19], [3.66, 5.86, 35.88], [1.81, 2.65, 35.73], [1.4, 8.2, 34.93], [3.84, 6.32, 34.2], [1.8, 4.58, 33.4], [1.22, 8.67, 33.25], [4.44, 2.9, 32.95], [2.78, 5.94, 32.87], [4.44, 8.97, 32.79], [1.22, 3.21, 32.48], [1.81, 7.3, 32.33], [3.83, 5.55, 31.53], [1.4, 3.67, 30.81], [1.73, 9.29, 30.12], [3.7, 6.09, 29.88], [4.49, 7.63, 29.71], [0.32, 3.31, 29.45], [2.07, 6.41, 29.35], [1.23, 7.93, 29.14], [4.35, 4.76, 28.96], [0.89, 2.65, 27.93], [1.39, 8.5, 27.47], [4.23, 6.8, 26.95], [1.18, 3.37, 26.32], [2.35, 4.48, 27.03], [0.54, 7.83, 26.11], [4.58, 4.28, 25.62], [3.32, 5.58, 26.1], [4.15, 9.23, 25.6], [1.75, 6.49, 25.48]], "largest_force_eV_per_A": 0.041}, "notes_on_the_results": {"warnings": ["Alone, the slab of GeO₂ has states deep in its gap, as a face that isn't fully reconstructed does. Its bare levels, the dipole and the work may therefore be far from a real surface's, and so may the line-up where the crystals hardly bond.", "The joined cell has rearranged, moving an atom of O in GeO₂ by 1.3 Å, and another search could end elsewhere.", "Alone, the slab of GeO₂ has rearranged, moving an atom of O by 2.0 Å. Its bare levels are that slab's, and the work is measured against it.", "The joined cell is the search's own, and wasn't started again from the lower bare film, so it may not be the lowest. A lower one would have a higher work, and could have another line-up and dipole.", "The comparison with measurements had each search's own bare slabs and joined cell, so it doesn't test a work that is found this way.", "The comparison with measurements had no search of the whole zone, and took every spin–orbit shift from r²SCAN, so it doesn't test how the edges of ZrGeO₄ are found here."]}, "run_times": ["structure search with the learned potential PET-MAD and D3 (234 atoms): 575 s on 16 vCPUs (Intel Xeon).", "r²SCAN+rVV10 potentials and edges of a bulk crystal in our DFT code, 2 runs (9 to 12 atoms): 4 to 6 s each on 16 vCPUs (AMD EPYC).", "HSE06 band edges of a bulk crystal in our DFT code, 2 runs (9 to 12 atoms): 9 to 14 s each on 16 vCPUs (AMD EPYC).", "r²SCAN+rVV10 relaxation of a slab in our DFT code, 3 runs (108 to 234 atoms): 128 to 813 s each on 16 vCPUs (AMD EPYC, Intel Xeon).", "r²SCAN+rVV10 single point of a slab in our DFT code, 3 runs (108 to 234 atoms): 102 to 389 s each on 16 vCPUs (AMD EPYC, Intel Xeon).", "r²SCAN+rVV10 relaxation of the film that starts from the table's slab in our DFT code (108 atoms): 153 s on 16 vCPUs (Intel Xeon).", "r²SCAN+rVV10 single point of the film that starts from the table's slab in our DFT code (108 atoms): 129 s on 16 vCPUs (Intel Xeon).", "HSE06 band edges of ZrGeO₄, at listed points and over the zone, in our DFT code (12 atoms): 17 s on 16 vCPUs (AMD EPYC).", "HSE06 band edges of GeO₂, at listed points and over the zone, in our DFT code (9 atoms): 12 s on 16 vCPUs (Intel Xeon)."]}